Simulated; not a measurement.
{"material": "Cmc2₁ Bi₂GeO₅(100) on I4mm BaSrTi₂O₆(110) [perovskite (100)]", "family": "junctions of semiconductors and insulators", "design": {"substrate": "BaSrTi2O6", "film": "Bi2GeO5", "fit": 1}, "method": "One abrupt interface between two stoichiometric slabs in vacuum, at 0 K, with the film strained to the substrate. Indices are on the axes of each space group's standard setting. Each crystal was relaxed beforehand in r²SCAN+rVV10 in VASP. The learned potential PET-MAD ranked its faces and endings, and with D3 chose the arrangement, and but for magnetic metals and some other magnets set the film's thinning and inner displacements and each slab's far face, which DFT holds as they are. r²SCAN+rVV10 in our DFT code (PAW, 480 eV, dipole correction) relaxed up to 6 Å on each side of the interface, and the same atoms of each slab alone, for up to three pairs of endings. The values are those of the pair with the highest work of separation less the cost of its two cuts, which is the potential's less what the bare slabs gain in DFT. Band edges are those of the unstrained bulk crystals in HSE06, plus any spin–orbit shift, lined up by the atoms' potentials in each slab's middle, and followed to the interface along any field there. The spin–orbit shifts of Bi₂GeO₅ are HSE06's own, on that build. They're how far the whole zone's edges move, against the mean potential, when the coupling is turned on. The spin–orbit shifts of BaSrTi₂O₆ are from r²SCAN in VASP.", "check_against_measurements": {"summary": "The valence offsets were compared with published measurements on 103 pairs, whatever face was measured, and the conduction offsets on 40, many of them derived from measured gaps. They were 0.91 and 0.93 eV off (root mean square). Half of the valence offsets were within 0.38 eV, but 19 missed by over 1 eV, and the worst by 3.9 eV. Sorted afterwards, those with a face that is said to be made neutral by a partly filled plane, or with a warning of a field, did no better than predicting no change, and those with a gap of over 6 eV were about 1.2 eV off. The work and the dipole are unchecked. About a fifth of the library was added after this comparison: most of its magnets, ordered alloys and semimetals, every crystal of over 24 atoms, and those with Pr, Nd or a noble gas.", "properties": {"valence offset": {"bar": "missed, with a mean error in a change of 0.92 eV, against a bar of 0.35 and 1.76 for predicting no change", "least_change_taken_as_resolved": "0.95 eV"}, "conduction offset": {"bar": "missed, with a mean error in a change of 0.70 eV, against a bar of 0.35 and 1.42 for predicting no change", "least_change_taken_as_resolved": "0.95 eV"}}}, "known_limit": "Our DFT code often warns that a k-mesh, which is shifted off Γ, lacks the crystal's symmetry. For 107 bulk crystals with that warning, the HSE06 gaps were within 0.1 eV of VASP's. Its effect on the slabs is untested.", "warnings": ["BaSrTi₂O₆ is a small ordered cell, which stands for a crystal whose mixed atoms are usually disordered. Its gap and band edges may differ from a random one's by a few tenths of an eV.", "Nothing tests how far the two crystals would react in time, or whether this interface could be grown. Other faces, endings or oxygen contents can give very different values."], "caution": "Some of these results are doubtful; see the notes after them.", "substrate": {"formula": "BaSrTi2O6", "space_group": "I4mm", "lattice_lengths_A": [5.577, 5.577, 7.928], "face": "(110)", "cells_in_the_ending": 1, "outer_planes_before_relaxing": "Ti₂O₄, BaSrO₂ at 2.0 Å", "on_the_relaxed_bare_face": "each element's outermost atom lies at a depth of 0.0 Å for O, 0.1 Å for Ti, 1.8 Å for Sr and 1.9 Å for Ba", "hse06_gap_eV": 3.31, "r2scan_rvv10_gap_without_spin_orbit_coupling_eV": 2.23, "spin_orbit_coupling_included": true, "bare_ionisation_energy_eV": 7.32, "bare_electron_affinity_eV": 4.01}, "film": {"formula": "Bi2GeO5", "space_group": "Cmc2_1", "lattice_lengths_A": [15.671, 5.484, 5.356], "face": "(100)", "cells_in_the_ending": 1, "outer_planes_before_relaxing": "O₂, Bi₂ at 1.3 Å, O₂ at 2.4 Å (the cut goes through a plane of O₄, and leaves it partly filled, with O₂)", "on_the_relaxed_bare_face": "each element's outermost atom lies at a depth of 0.0 Å for O, 1.0 Å for Bi and 3.6 Å for Ge", "note": "The lattice lengths are the unstrained crystal's, and the bare levels the strained film's.", "hse06_gap_eV": 3.43, "r2scan_rvv10_gap_without_spin_orbit_coupling_eV": 2.92, "spin_orbit_coupling_included": true, "bare_ionisation_energy_eV": 8.28, "bare_electron_affinity_eV": 4.85}, "fit": "1 cell of Bi₂GeO₅(100) on 1 of BaSrTi₂O₆(110), with [010] along [1-11], in 31.3 Å² and 98 atoms; the film is strained by +4.4% and +1.9% in the plane and −2.1% along its normal", "values": {"valence_offset_eV": -0.45, "conduction_offset_eV": -0.32, "work_of_separation_J_per_m2": 1.71, "shortest_distance_across_A": 1.94, "interface_dipole_eV": 0.51, "alignment": "staggered (type II), with the lower conduction edge in Bi₂GeO₅ and the higher valence edge in BaSrTi₂O₆"}, "standard_errors": {}, "definitions": {"valence_offset_eV": "The film's valence edge less the substrate's.", "conduction_offset_eV": "The film's conduction edge less the substrate's.", "work_of_separation_J_per_m2": "The energy to part the interface into two relaxed slabs, with the film still strained.", "shortest_distance_across_A": "The shortest distance between an atom of the substrate and one of the film.", "interface_dipole_eV": "How far joining raises the film's levels against the substrate's, from where a common vacuum level puts them."}, "search": ["the learned potential PET-MAD, with D3's dispersion, relaxed 32 placings of 2 pairs of endings, and has a work of separation of 1.67 J/m² for this one", "BaSrTi₂O₆ ends, before relaxing and in one cell of its face, in Ti₂O₄, BaSrO₂ at 2.0 Å", "Bi₂GeO₅ ends, before relaxing and in one cell of its face, in O₂, Bi₂ at 1.3 Å, O₂ at 2.4 Å (the cut goes through a plane of O₄, and leaves it partly filled, with O₂)", "BaSrTi₂O₆'s indices are on its ordered cell's axes, and its (110) is the (100) face of its parent perovskite"], "other_endings": ["in the same DFT with BaSrTi₂O₆ ending in BaSrO₂, Ti₂O₄ at 2.0 Å, which ranks 0.45 J/m² behind: valence offset −0.60 eV, conduction offset −0.48 eV, dipole +3.50 eV and work of separation 1.27 J/m², with a bare ionisation energy of 4.17 eV for BaSrTi₂O₆ and Bi–O nearest across (its joined cell's furthest atom, of Bi, moved 0.72 Å)"], "bonding": "shortest distance across 1.94 Å (O–Ti, the film's atom first); contacts within 1.17 times their covalent radii and 0.7 Å of both atoms' shortest: O–Ti 6.4 per nm² at 1.94–2.00 Å, Bi–O 3.2 per nm² at 2.25 Å", "structure": {"cell_A": [[5.592, 0.0, 0.0], [-0.029, 5.591, 0.0], [0.0, 0.0, 56.0]], "symbols": "Ba Sr O O O Ti Ti O O O Ba Sr O O O Ti Ti O O O Ba Sr O O O Ti Ti O O O Ba Sr O O O Ti Ti O O O Ba Sr O O O Ti Ti O O O O O Bi Bi O O Ge Ge O O O O Bi Bi O O O O Bi Bi O O Ge Ge O O O O Bi Bi O O O O Bi Bi O O Ge Ge O O O O Bi Bi O O", "substrate_atoms": 50, "positions_from_the_learned_potential_A": [[2.77, 2.82, 7.14], [0.0, 0.01, 7.43], [2.72, 0.03, 7.15], [5.54, 2.87, 7.15], [1.34, 4.23, 9.09], [2.79, 0.01, 9.05], [-0.01, 2.8, 9.05], [4.12, 4.24, 9.07], [1.35, 1.45, 9.08], [4.15, 1.43, 9.06], [5.57, 0.02, 11.11], [2.78, 2.81, 11.1], [5.51, 2.84, 11.08], [2.75, 0.06, 11.08], [4.13, 1.45, 13.03], [-0.01, 2.79, 13.04], [2.77, 5.59, 13.04], [1.33, 1.46, 13.04], [4.11, 4.25, 13.04], [1.32, 4.25, 13.04], [2.76, 2.82, 15.01], [5.58, 0.01, 15.01], [2.74, 0.05, 15.01], [5.53, 2.85, 15.01], [1.32, 4.25, 16.97], [2.77, 5.59, 16.98], [-0.01, 2.79, 16.98], [4.11, 4.25, 16.98], [1.33, 1.46, 16.98], [4.13, 1.45, 16.98], [5.57, 0.02, 18.95], [2.77, 2.8, 18.95], [5.52, 2.84, 18.95], [2.75, 0.06, 18.95], [4.17, 1.46, 20.95], [5.56, 2.75, 20.92], [2.73, 5.54, 20.93], [1.35, 1.48, 20.92], [4.12, 4.26, 20.92], [1.35, 4.26, 20.88], [2.74, 2.81, 22.91], [5.5, 5.56, 22.9], [2.67, 5.58, 22.89], [0.01, 2.93, 22.88], [1.42, 4.21, 25.0], [2.63, 5.56, 24.86], [5.52, 2.65, 24.81], [4.32, 4.41, 24.86], [1.32, 1.37, 24.87], [4.18, 1.49, 24.64], [3.76, 0.51, 48.86], [4.7, 3.32, 48.86], [3.26, 2.26, 47.86], [5.18, 5.07, 47.86], [3.6, 4.39, 46.48], [4.84, 1.59, 46.47], [0.41, 1.97, 45.24], [2.45, 4.77, 45.24], [1.08, 3.61, 45.44], [1.78, 0.82, 45.44], [5.31, 1.79, 43.65], [3.14, 4.6, 43.66], [5.4, 5.17, 42.63], [3.03, 2.37, 42.63], [4.31, 3.58, 41.39], [4.13, 0.78, 41.39], [1.34, 0.78, 41.37], [1.52, 3.57, 41.37], [0.24, 2.36, 40.13], [2.61, 5.17, 40.13], [0.46, 4.6, 39.04], [2.38, 1.77, 39.03], [3.21, 2.06, 37.54], [5.22, 4.86, 37.54], [3.78, 3.76, 37.54], [4.65, 0.97, 37.54], [2.38, 1.77, 36.05], [0.45, 4.6, 36.04], [2.61, 5.17, 34.96], [0.24, 2.37, 34.95], [1.52, 3.58, 33.71], [1.34, 0.78, 33.72], [4.14, 0.78, 33.7], [4.31, 3.57, 33.7], [3.03, 2.36, 32.46], [5.4, 5.17, 32.45], [2.97, 4.64, 31.45], [5.51, 1.82, 31.48], [0.4, 1.88, 29.81], [2.46, 4.69, 29.79], [1.19, 3.44, 29.42], [1.73, 0.7, 29.41], [4.63, 1.32, 28.88], [3.78, 4.17, 28.78], [5.14, 5.03, 26.87], [3.21, 2.26, 27.58], [5.15, 2.86, 26.76], [3.14, 0.19, 26.73]], "relaxed_positions_A": [[2.77, 2.82, 7.14], [0.0, 0.01, 7.43], [2.72, 0.03, 7.15], [5.54, 2.87, 7.15], [1.34, 4.23, 9.09], [2.79, 0.01, 9.05], [-0.01, 2.8, 9.05], [4.12, 4.24, 9.07], [1.35, 1.45, 9.08], [4.15, 1.43, 9.06], [5.57, 0.02, 11.11], [2.78, 2.81, 11.1], [5.51, 2.84, 11.08], [2.75, 0.06, 11.08], [4.13, 1.45, 13.03], [-0.01, 2.79, 13.04], [2.77, 5.59, 13.04], [1.33, 1.46, 13.04], [4.11, 4.25, 13.04], [1.32, 4.25, 13.04], [2.76, 2.82, 15.01], [5.58, 0.01, 15.01], [2.74, 0.05, 15.01], [5.53, 2.85, 15.01], [1.32, 4.25, 16.97], [2.77, 5.59, 16.98], [-0.01, 2.79, 16.98], [4.11, 4.25, 16.98], [1.33, 1.46, 16.98], [4.13, 1.45, 16.98], [5.57, 0.02, 18.95], [2.77, 2.8, 18.95], [5.52, 2.84, 18.95], [2.75, 0.06, 18.95], [4.17, 1.46, 20.95], [5.56, 2.76, 20.91], [2.73, 5.54, 20.92], [1.36, 1.48, 20.92], [4.12, 4.26, 20.92], [1.35, 4.26, 20.88], [2.75, 2.81, 22.91], [5.5, 5.56, 22.89], [2.67, 5.59, 22.89], [0.01, 2.93, 22.88], [1.42, 4.21, 25.01], [2.63, 5.56, 24.86], [5.53, 2.66, 24.81], [4.32, 4.41, 24.85], [1.33, 1.38, 24.88], [4.19, 1.49, 24.66], [3.75, 0.49, 48.79], [4.69, 3.29, 48.79], [3.25, 2.24, 47.8], [5.17, 5.05, 47.8], [3.59, 4.37, 46.42], [4.83, 1.56, 46.41], [0.4, 1.95, 45.18], [2.44, 4.75, 45.18], [1.07, 3.59, 45.38], [1.77, 0.79, 45.37], [5.3, 1.77, 43.59], [3.13, 4.58, 43.59], [5.39, 5.15, 42.57], [3.03, 2.34, 42.56], [4.31, 3.55, 41.32], [4.13, 0.76, 41.33], [1.33, 0.76, 41.31], [1.51, 3.55, 41.31], [0.23, 2.34, 40.07], [2.6, 5.15, 40.06], [0.45, 4.57, 38.98], [2.37, 1.75, 38.97], [3.2, 2.04, 37.48], [5.21, 4.84, 37.48], [3.78, 3.74, 37.48], [4.64, 0.94, 37.48], [2.37, 1.75, 35.99], [0.44, 4.58, 35.98], [2.6, 5.15, 34.89], [0.23, 2.34, 34.89], [1.51, 3.55, 33.65], [1.33, 0.76, 33.65], [4.13, 0.76, 33.63], [4.31, 3.55, 33.63], [3.02, 2.34, 32.39], [5.4, 5.15, 32.39], [2.97, 4.65, 31.43], [5.49, 1.83, 31.46], [0.38, 1.9, 29.8], [2.46, 4.71, 29.77], [1.18, 3.46, 29.43], [1.72, 0.71, 29.42], [4.61, 1.33, 28.87], [3.78, 4.17, 28.77], [5.15, 5.05, 26.85], [3.22, 2.28, 27.54], [5.16, 2.88, 26.76], [3.14, 0.2, 26.73]], "largest_force_eV_per_A": 0.034}, "notes_on_the_results": {"warnings": ["Bi₂GeO₅'s bare levels, and so the dipole, are those of its partly filled plane, and may be far from a real surface's. So may the line-up, where the crystals hardly bond.", "The joined cell has rearranged, moving an atom of O in Bi₂GeO₅ by 1.4 Å, and another search could end elsewhere.", "The comparison with measurements had no search of the whole zone, and took every spin–orbit shift from r²SCAN, so it doesn't test how the edges of Bi₂GeO₅ are found here."]}, "run_times": ["structure search with the learned potential PET-MAD and D3 (98 atoms): 336 s on 16 vCPUs (AMD EPYC).", "r²SCAN+rVV10 potentials and edges of a bulk crystal in our DFT code, 2 runs (10 to 16 atoms): 10 to 19 s each on 16 vCPUs (AMD EPYC).", "HSE06 band edges of a bulk crystal in our DFT code, 2 runs (10 to 16 atoms): 11 to 34 s each on 16 vCPUs (AMD EPYC, Intel Xeon).", "r²SCAN+rVV10 relaxation of a slab in our DFT code, 5 runs (48 to 98 atoms): 53 to 610 s each on 16 vCPUs (Intel Xeon).", "r²SCAN+rVV10 single point of a slab in our DFT code, 5 runs (48 to 98 atoms): 26 to 116 s each on 16 vCPUs (Intel Xeon).", "HSE06 band edges of BaSrTi₂O₆, at listed points and over the zone, in our DFT code (10 atoms): 16 s on 16 vCPUs (AMD EPYC).", "HSE06 band edges of Bi₂GeO₅, at listed points and over the zone, in our DFT code (16 atoms): 24 s on 16 vCPUs (Intel Xeon).", "HSE06 band edges of Bi₂GeO₅ over the zone, without and with spin–orbit coupling, each started from r²SCAN, in our DFT code (16 atoms): 368 s on 16 vCPUs (Intel Xeon)."]}